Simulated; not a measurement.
{"formula": "HfZr8", "space_group": "P6/mmm", "property": "orbital make-up of the electronic states", "method": {"name": "r²SCAN, with Löwdin's projections of the states", "program": "our DFT code", "known_error": "In our tests on 61 crystals, our DFT code and VASP agreed within 0.05 eV on a centre and 1 point on a share nine times in ten, but another choice of orbitals often changes a share by 10 to 60% of itself, and typically moves a centre by 0.1 eV, or by 0.3 for an early metal's d and 0.7 for a metal's p."}, "notes": ["Our DFT code projects the states on free atoms' orbitals, made orthogonal by Löwdin's method, and our own script averages over energy, so counts and shares are approximate.", "A shell's centre is the mean energy of the middle 80% of its filled states, over all its element's atoms, and its marks are the means around their 10% and 90% points. Its count includes its share of the bonds, so a formally empty shell has one too.", "Energies are from the Fermi level, and states are counted down to −17 eV. A shell may have gaps between its marks, so its centre is a mean and needn't be a level. Weight in a distant band can pull a mark far out, and the centre too.", "Densities of states are of both spins, and are converged to about 5%, except beside narrow peaks and in dips. Those at the Fermi level are averaged over about 0.1 eV, so beside a steep edge they take in its tail.", "The rest of the states lies in shells that aren't named, such as most elements' outer s, or in no orbital, as between the atoms. Most metals' empty p shells aren't projected on, so their neighbours' counts and shares take in part of that weight.", "These states are calculated without spin–orbit coupling, which would split Hf 5d."], "values": {"filled_shells": {"Hf 5d": {"electrons_per_atom": 2.8, "centre_eV": -1.69, "lower_mark_eV": -2.9, "upper_mark_eV": -0.6}, "Zr 4d": {"electrons_per_atom": 3.1, "centre_eV": -1.54, "lower_mark_eV": -2.8, "upper_mark_eV": -0.5}}, "states_at_the_fermi_level_per_eV_per_atom": 0.78, "mean_states_per_eV_per_atom_in_ranges_from_the_fermi_level": {"−1.5 to 0 eV": 1.11, "−0.3 to 0 eV": 0.58, "0 to 0.3 eV": 1.15, "0 to 1.5 eV": 1.4}, "shares_at_the_fermi_level_percent": {"Zr 4d": 78, "Hf 5d": 9, "the rest": 13}, "states_at_the_fermi_level_per_eV_per_atom_of_its_element": {"Hf 5d": 0.65, "Zr 4d": 0.68}}, "structure": {"cell": {"a": 8.709, "c": 3.148}, "sites": [["Hf", "1a", 0, 0, 0], ["Zr", "2c", "1/3", "2/3", 0], ["Zr", "6k", 0.3318, 0, 0.5]], "relaxed_in": "r²SCAN", "starting_structure": "a guess, made by putting other elements into another crystal's structure, and relaxing or resizing it with learned potentials"}, "ground_state": {"method": "r²SCAN", "program": "our DFT code", "energy_above_hull_meV_per_atom": 0, "magnetic_order": "none"}, "notes_on_the_results": {"notes": ["Within 1.5 eV of the Fermi level the density of states, per eV and atom and averaged over about 0.1 eV, is highest (2.43) at +1.45 eV. Within 1.5 eV of the Fermi level it is lowest (0.52) at −0.25 eV."]}, "run_times": {"this_property": ["Our DFT code, r²SCAN single point with density of states (9 atoms, 275 k-points, 1,701-point k-mesh for the density of states): 18 s on 16 vCPUs (AMD EPYC)."]}}